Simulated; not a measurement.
{"material": "P4₂/ncm AuI(001) on P4₁2₁2 SiO₂(001)", "family": "junctions of semiconductors and insulators", "design": {"substrate": "SiO2 P4_12_12", "film": "AuI", "fit": 1}, "method": "One abrupt interface between two stoichiometric slabs in vacuum, at 0 K, with the film strained to the substrate. Indices are on the axes of each space group's standard setting. Each crystal was relaxed beforehand in r²SCAN+rVV10 in VASP. The learned potential PET-MAD ranked its faces and endings, and with D3 chose the arrangement, and but for magnetic metals and some other magnets set the film's thinning and inner displacements and each slab's far face, which DFT holds as they are. r²SCAN+rVV10 in our DFT code (PAW, 480 eV, dipole correction) relaxed up to 6 Å on each side of the interface, and the same atoms of each slab alone, for up to three pairs of endings. The values are those of the pair with the highest work of separation less the cost of its two cuts, which is the potential's less what the bare slabs gain in DFT. That pair's bare substrate is then looked up in a table, made once beforehand, of the slabs that this library's calculations relaxed for the same cut of that face. The lowest in the same cell and on the same k-mesh is taken, unless one on another mesh, or in a smaller cell that tiles this one, is clearly lower. Any with more paired anions is passed over. The table's slab is run as it stands, in this cell and on this k-mesh, and here it's 0.42 J/m² lower than the search's own. So the work of separation, the substrate's bare levels and the dipole are that slab's. The bare film is the search's own, and may not be its lowest. The film is then joined to that slab again, as it is wherever under 0.5 J/m² of work is left. On that build the new cell ends 0.05 J/m² below the first, so it's reported, and its positions from the learned potential are that placing's. The single points of both bare slabs are then that build's too, as are the bulk runs that line the slabs up. HSE06's edges are from an earlier build, and keep the places that they have there against the middle of r²SCAN+rVV10's gap. Band edges are those of the unstrained bulk crystals in HSE06, plus any spin–orbit shift, lined up by the atoms' potentials in each slab's middle, and followed to the interface along any field there. The spin–orbit shifts of AuI are from r²SCAN in VASP.", "check_against_measurements": {"summary": "The valence offsets were compared with published measurements on 103 pairs, whatever face was measured, and the conduction offsets on 40, many of them derived from measured gaps. They were 0.91 and 0.93 eV off (root mean square). Half of the valence offsets were within 0.38 eV, but 19 missed by over 1 eV, and the worst by 3.9 eV. Sorted afterwards, those with a face that is said to be made neutral by a partly filled plane, or with a warning of a field, did no better than predicting no change, and those with a gap of over 6 eV were about 1.2 eV off. The work and the dipole are unchecked. About a fifth of the library was added after this comparison: most of its magnets, ordered alloys and semimetals, every crystal of over 24 atoms, and those with Pr, Nd or a noble gas.", "properties": {"valence offset": {"bar": "missed, with a mean error in a change of 0.92 eV, against a bar of 0.35 and 1.76 for predicting no change", "least_change_taken_as_resolved": "0.95 eV"}, "conduction offset": {"bar": "missed, with a mean error in a change of 0.70 eV, against a bar of 0.35 and 1.42 for predicting no change", "least_change_taken_as_resolved": "0.95 eV"}}}, "warnings": ["Nothing tests how far the two crystals would react in time, or whether this interface could be grown. Other faces, endings or oxygen contents can give very different values."], "caution": "Some of these results are doubtful; see the notes after them.", "substrate": {"formula": "SiO2", "space_group": "P4_12_12", "lattice_lengths_A": [4.954, 4.954, 6.855], "face": "(001)", "cells_in_the_ending": 1, "outer_planes_before_relaxing": "O, Si at 0.4 Å, O at 0.9 Å, O at 1.7 Å", "on_the_relaxed_bare_face": "each element's outermost atom lies at a depth of 0.0 Å for O and 1.5 Å for Si", "hse06_gap_eV": 7.56, "r2scan_rvv10_gap_without_spin_orbit_coupling_eV": 6.27, "spin_orbit_coupling_included": false, "bare_ionisation_energy_eV": 10.86, "bare_electron_affinity_eV": 3.3}, "film": {"formula": "AuI", "space_group": "P4_2/ncm", "lattice_lengths_A": [4.278, 4.278, 13.999], "face": "(001)", "cells_in_the_ending": 1, "outer_planes_before_relaxing": "I, Au₂ at 2.1 Å", "on_the_relaxed_bare_face": "each element's outermost atom lies at a depth of 0.0 Å for I and 2.1 Å for Au", "note": "The lattice lengths are the unstrained crystal's, and the bare levels the strained film's.", "hse06_gap_eV": 2.08, "r2scan_rvv10_gap_without_spin_orbit_coupling_eV": 1.68, "spin_orbit_coupling_included": true, "bare_ionisation_energy_eV": 5.11, "bare_electron_affinity_eV": 3.03}, "fit": "5 cells of AuI(001) on 4 of SiO₂(001), with [2-10] along [100], in 98.2 Å² and 192 atoms; the film is strained by +3.6% and +3.6% in the plane and −3.4% along its normal", "values": {"valence_offset_eV": 3.54, "conduction_offset_eV": -1.93, "work_of_separation_J_per_m2": 0.35, "shortest_distance_across_A": 2.56, "interface_dipole_eV": -2.2, "alignment": "straddling (type I), with the lower conduction edge in AuI and the higher valence edge in AuI"}, "standard_errors": {"valence_offset_eV": 0.19, "conduction_offset_eV": 0.19, "work_of_separation_J_per_m2": 0.03, "shortest_distance_across_A": 0.25, "interface_dipole_eV": 0.19}, "definitions": {"valence_offset_eV": "The film's valence edge less the substrate's.", "conduction_offset_eV": "The film's conduction edge less the substrate's.", "work_of_separation_J_per_m2": "The energy to part the interface into two relaxed slabs, with the film still strained.", "shortest_distance_across_A": "The shortest distance between an atom of the substrate and one of the film.", "interface_dipole_eV": "How far joining raises the film's levels against the substrate's, from where a common vacuum level puts them.", "standard_errors": "Rough allowances for tied endings or joined cells, a field in a slab, charge in r²SCAN's bands or a semimetal's gap on the k-mesh. They aren't statistical, and leave out the method's own error."}, "search": ["the learned potential PET-MAD, with D3's dispersion, relaxed 64 placings of 2 pairs of endings, and has a work of separation of 0.74 J/m² for the first joined cell, against its own bare slabs", "SiO₂ ends, before relaxing and in one cell of its face, in O, Si at 0.4 Å, O at 0.9 Å, O at 1.7 Å", "AuI ends, before relaxing and in one cell of its face, in I, Au₂ at 2.1 Å"], "other_endings": ["with SiO₂ ending in O, Si at 1.3 Å, O at 1.7 Å, O at 2.5 Å, the search's own cells rank 0.19 J/m² behind in the same DFT, and that pair was taken no further"], "bonding": "shortest distance across 2.56 Å (I–Si, the film's atom first); contacts within 1.17 times their covalent radii and 0.7 Å of both atoms' shortest: I–Si 1.0 per nm² at 2.56 Å", "structure": {"cell_A": [[9.907, 0.0, 0.0], [0.0, 9.907, 0.0], [0.0, 0.0, 51.2]], "symbols": "O Si O O Si O O Si O O Si O O Si O O Si O O Si O O Si O O Si O O Si O O Si O O Si O O Si O O Si O O Si O O Si O O Si O O Si O O Si O O Si O O Si O O Si O O Si O O Si O O Si O O Si O O Si O O Si O O Si O O Si O O Si O O Si O O Si O O Si O O Si O O Si O O Si O O Si O O Si O O Si O O Si O O Si O O Si O O Si O I Au Au I I Au Au I I Au Au I I Au Au I I Au Au I I Au Au I I Au Au I I Au Au I I Au Au I I Au Au I I Au Au I I Au Au I I Au Au I I Au Au I I Au Au I", "substrate_atoms": 132, "positions_from_the_learned_potential_A": [[4.17, 1.31, 6.52], [0.48, 0.94, 7.26], [1.1, 4.43, 7.43], [1.34, 1.92, 8.2], [1.53, 3.46, 8.65], [3.06, 3.67, 9.08], [0.59, 3.77, 9.93], [4.0, 3.99, 10.36], [3.79, 0.58, 10.8], [3.65, 3.05, 11.62], [3.44, 1.51, 12.07], [1.91, 1.3, 12.52], [4.38, 1.17, 13.33], [0.96, 0.96, 13.78], [1.17, 4.38, 14.23], [1.3, 1.91, 15.05], [1.51, 3.44, 15.5], [3.05, 3.65, 15.95], [0.57, 3.78, 16.76], [3.99, 3.99, 17.21], [3.78, 0.57, 17.66], [3.65, 3.05, 18.47], [3.44, 1.51, 18.92], [1.95, 1.25, 19.48], [4.42, 1.24, 20.19], [0.98, 1.0, 20.76], [1.3, 4.48, 21.03], [1.27, 2.07, 21.95], [1.12, 3.61, 22.37], [2.1, 4.1, 23.55], [9.52, 3.87, 22.95], [3.51, 4.88, 23.56], [3.68, 6.02, 24.75], [4.17, 6.26, 6.52], [0.48, 5.9, 7.26], [1.1, 9.39, 7.43], [1.34, 6.87, 8.2], [1.53, 8.41, 8.65], [3.06, 8.62, 9.08], [0.59, 8.73, 9.93], [4.0, 8.94, 10.36], [3.79, 5.53, 10.8], [3.65, 8.0, 11.62], [3.44, 6.47, 12.07], [1.91, 6.26, 12.52], [4.38, 6.13, 13.33], [0.96, 5.92, 13.78], [1.17, 9.34, 14.23], [1.3, 6.86, 15.05], [1.51, 8.39, 15.5], [3.05, 8.6, 15.95], [0.57, 8.73, 16.76], [3.99, 8.94, 17.21], [3.78, 5.52, 17.66], [3.65, 8.0, 18.47], [3.44, 6.47, 18.92], [1.9, 6.36, 19.38], [4.45, 6.15, 20.1], [0.95, 6.01, 20.63], [1.21, 9.47, 21.44], [1.07, 6.94, 21.91], [1.25, 8.38, 22.64], [2.7, 8.34, 23.38], [0.2, 8.58, 23.8], [3.82, 7.23, 23.59], [3.69, 6.04, 22.42], [9.12, 1.31, 6.52], [5.43, 0.94, 7.26], [6.06, 4.43, 7.43], [6.3, 1.92, 8.2], [6.48, 3.46, 8.65], [8.02, 3.67, 9.08], [5.54, 3.77, 9.93], [8.95, 3.99, 10.36], [8.74, 0.58, 10.8], [8.6, 3.05, 11.62], [8.39, 1.51, 12.07], [6.86, 1.3, 12.52], [9.34, 1.17, 13.33], [5.92, 0.96, 13.78], [6.13, 4.38, 14.23], [6.26, 1.91, 15.05], [6.47, 3.44, 15.5], [8.0, 3.65, 15.95], [5.52, 3.78, 16.76], [8.94, 3.99, 17.21], [8.73, 0.57, 17.66], [8.6, 3.05, 18.47], [8.39, 1.51, 18.92], [6.91, 1.25, 19.52], [9.39, 1.18, 20.17], [5.9, 0.99, 20.76], [6.06, 4.37, 21.08], [6.2, 1.99, 22.02], [5.95, 3.52, 22.44], [7.06, 4.16, 23.48], [4.59, 3.7, 23.29], [8.44, 4.89, 23.42], [8.26, 8.1, 25.81], [9.12, 6.26, 6.52], [5.43, 5.9, 7.26], [6.06, 9.39, 7.43], [6.3, 6.87, 8.2], [6.48, 8.41, 8.65], [8.02, 8.62, 9.08], [5.54, 8.73, 9.93], [8.95, 8.94, 10.36], [8.74, 5.53, 10.8], [8.6, 8.0, 11.62], [8.39, 6.47, 12.07], [6.86, 6.26, 12.52], [9.34, 6.13, 13.33], [5.92, 5.92, 13.78], [6.13, 9.34, 14.23], [6.26, 6.86, 15.05], [6.47, 8.39, 15.5], [8.0, 8.6, 15.95], [5.52, 8.73, 16.76], [8.94, 8.94, 17.21], [8.73, 5.52, 17.66], [8.6, 8.0, 18.47], [8.39, 6.47, 18.92], [6.86, 6.15, 19.25], [9.3, 6.08, 20.19], [5.95, 5.9, 20.55], [5.97, 9.39, 21.32], [6.51, 6.85, 21.72], [6.35, 8.29, 22.46], [7.72, 8.68, 23.15], [5.2, 8.04, 23.56], [8.66, 8.04, 24.35], [8.72, 6.34, 23.8], [2.28, 0.18, 44.68], [0.8, 0.66, 42.58], [9.71, 7.61, 42.57], [9.22, 1.16, 40.48], [2.28, 0.17, 37.89], [8.72, 9.58, 35.8], [1.79, 8.6, 35.79], [9.21, 1.16, 33.72], [2.28, 0.17, 31.11], [0.78, 0.67, 29.04], [9.73, 7.59, 29.04], [9.22, 1.16, 26.93], [4.27, 6.12, 44.68], [2.78, 6.6, 42.58], [1.78, 3.65, 42.57], [1.29, 7.11, 40.48], [4.26, 6.11, 37.89], [0.79, 5.62, 35.8], [3.77, 4.64, 35.79], [1.29, 7.1, 33.72], [4.26, 6.11, 31.11], [2.76, 6.61, 29.04], [1.8, 3.63, 29.04], [1.29, 7.11, 26.93], [8.23, 8.1, 44.68], [6.74, 8.58, 42.58], [5.75, 5.63, 42.57], [5.26, 9.09, 40.48], [8.22, 8.09, 37.89], [4.76, 7.6, 35.8], [7.73, 6.62, 35.79], [5.25, 9.09, 33.72], [8.23, 8.09, 31.11], [6.73, 8.59, 29.04], [5.76, 5.61, 29.04], [5.25, 9.09, 26.93], [0.3, 4.14, 44.68], [8.73, 4.62, 42.58], [7.73, 1.67, 42.57], [7.24, 5.13, 40.48], [0.3, 4.13, 37.89], [6.74, 3.64, 35.8], [9.72, 2.65, 35.79], [7.23, 5.12, 33.72], [0.3, 4.13, 31.11], [8.7, 4.63, 29.04], [7.74, 1.65, 29.04], [7.24, 5.13, 26.93], [6.25, 2.16, 44.68], [4.76, 2.64, 42.58], [3.76, 9.59, 42.57], [3.28, 3.14, 40.48], [6.24, 2.15, 37.89], [2.78, 1.66, 35.8], [5.75, 0.67, 35.79], [3.27, 3.14, 33.72], [6.24, 2.15, 31.11], [4.74, 2.65, 29.04], [3.78, 9.58, 29.03], [3.27, 3.14, 26.93]], "relaxed_positions_A": [[4.17, 1.31, 6.52], [0.48, 0.94, 7.26], [1.1, 4.43, 7.43], [1.34, 1.92, 8.2], [1.53, 3.46, 8.65], [3.06, 3.67, 9.08], [0.59, 3.77, 9.93], [4.0, 3.99, 10.36], [3.79, 0.58, 10.8], [3.65, 3.05, 11.62], [3.44, 1.51, 12.07], [1.91, 1.3, 12.52], [4.38, 1.17, 13.33], [0.96, 0.96, 13.78], [1.17, 4.38, 14.23], [1.3, 1.91, 15.05], [1.51, 3.44, 15.5], [3.05, 3.65, 15.95], [0.57, 3.78, 16.76], [3.99, 3.99, 17.21], [3.78, 0.57, 17.66], [3.65, 3.05, 18.47], [3.44, 1.51, 18.92], [1.95, 1.34, 19.55], [4.42, 1.2, 20.17], [0.96, 1.1, 20.82], [1.14, 4.56, 21.35], [1.11, 2.14, 22.06], [1.22, 3.62, 22.65], [2.61, 3.82, 23.46], [10.03, 3.98, 23.8], [3.82, 4.87, 23.57], [3.82, 6.05, 24.75], [4.17, 6.26, 6.52], [0.48, 5.9, 7.26], [1.1, 9.39, 7.43], [1.34, 6.87, 8.2], [1.53, 8.41, 8.65], [3.06, 8.62, 9.08], [0.59, 8.73, 9.93], [4.0, 8.94, 10.36], [3.79, 5.53, 10.8], [3.65, 8.0, 11.62], [3.44, 6.47, 12.07], [1.91, 6.26, 12.52], [4.38, 6.13, 13.33], [0.96, 5.92, 13.78], [1.17, 9.34, 14.23], [1.3, 6.86, 15.05], [1.51, 8.39, 15.5], [3.05, 8.6, 15.95], [0.57, 8.73, 16.76], [3.99, 8.94, 17.21], [3.78, 5.52, 17.66], [3.65, 8.0, 18.47], [3.44, 6.47, 18.92], [1.93, 6.24, 19.45], [4.46, 6.2, 20.1], [0.93, 6.02, 20.7], [1.27, 9.59, 21.52], [1.1, 7.08, 21.87], [1.26, 8.46, 22.67], [2.67, 8.34, 23.48], [0.18, 8.62, 23.83], [3.83, 7.24, 23.57], [3.72, 6.05, 22.43], [9.12, 1.31, 6.52], [5.43, 0.94, 7.26], [6.06, 4.43, 7.43], [6.3, 1.92, 8.2], [6.48, 3.46, 8.65], [8.02, 3.67, 9.08], [5.54, 3.77, 9.93], [8.95, 3.99, 10.36], [8.74, 0.58, 10.8], [8.6, 3.05, 11.62], [8.39, 1.51, 12.07], [6.86, 1.3, 12.52], [9.34, 1.17, 13.33], [5.92, 0.96, 13.78], [6.13, 4.38, 14.23], [6.26, 1.91, 15.05], [6.47, 3.44, 15.5], [8.0, 3.65, 15.95], [5.52, 3.78, 16.76], [8.94, 3.99, 17.21], [8.73, 0.57, 17.66], [8.6, 3.05, 18.47], [8.39, 1.51, 18.92], [6.9, 1.26, 19.48], [9.38, 1.18, 20.18], [5.91, 0.97, 20.73], [6.03, 4.34, 20.95], [6.19, 1.97, 21.98], [6.24, 3.54, 22.33], [7.66, 3.95, 22.95], [5.15, 3.97, 23.46], [8.65, 4.79, 23.9], [8.28, 7.9, 25.74], [9.12, 6.26, 6.52], [5.43, 5.9, 7.26], [6.06, 9.39, 7.43], [6.3, 6.87, 8.2], [6.48, 8.41, 8.65], [8.02, 8.62, 9.08], [5.54, 8.73, 9.93], [8.95, 8.94, 10.36], [8.74, 5.53, 10.8], [8.6, 8.0, 11.62], [8.39, 6.47, 12.07], [6.86, 6.26, 12.52], [9.34, 6.13, 13.33], [5.92, 5.92, 13.78], [6.13, 9.34, 14.23], [6.26, 6.86, 15.05], [6.47, 8.39, 15.5], [8.0, 8.6, 15.95], [5.52, 8.73, 16.76], [8.94, 8.94, 17.21], [8.73, 5.52, 17.66], [8.6, 8.0, 18.47], [8.39, 6.47, 18.92], [6.85, 6.19, 19.23], [9.31, 6.1, 20.19], [5.96, 5.89, 20.52], [6.02, 9.36, 21.26], [6.5, 6.81, 21.72], [6.36, 8.27, 22.4], [7.69, 8.67, 23.17], [5.18, 8.11, 23.51], [8.67, 7.91, 24.25], [8.79, 6.33, 23.62], [2.47, 0.15, 44.35], [0.99, 0.63, 42.25], [9.9, 7.58, 42.24], [9.41, 1.13, 40.15], [2.47, 0.14, 37.56], [8.91, 9.55, 35.48], [1.98, 8.57, 35.47], [9.4, 1.13, 33.39], [2.44, 0.13, 30.81], [0.95, 0.58, 28.73], [9.72, 7.63, 28.73], [9.43, 1.1, 26.61], [4.45, 6.09, 44.35], [2.97, 6.57, 42.25], [1.97, 3.62, 42.24], [1.48, 7.08, 40.15], [4.45, 6.08, 37.56], [0.98, 5.59, 35.48], [3.96, 4.6, 35.47], [1.48, 7.07, 33.39], [4.56, 5.88, 30.61], [3.0, 6.45, 28.62], [1.9, 3.58, 28.61], [1.31, 6.95, 26.73], [8.42, 8.07, 44.35], [6.93, 8.55, 42.25], [5.93, 5.6, 42.24], [5.44, 9.06, 40.15], [8.41, 8.06, 37.56], [4.94, 7.57, 35.48], [7.92, 6.59, 35.47], [5.44, 9.05, 33.39], [8.47, 8.16, 30.98], [7.03, 8.56, 28.81], [6.79, 5.76, 29.25], [5.48, 8.8, 26.76], [0.49, 4.11, 44.35], [8.91, 4.59, 42.25], [7.91, 1.63, 42.24], [7.42, 5.09, 40.15], [0.48, 4.1, 37.56], [6.93, 3.61, 35.48], [9.9, 2.62, 35.47], [7.42, 5.09, 33.39], [0.27, 4.21, 30.55], [9.01, 4.64, 28.23], [7.91, 1.5, 28.69], [7.41, 4.59, 26.13], [6.43, 2.13, 44.35], [4.95, 2.61, 42.25], [3.95, 9.56, 42.24], [3.46, 3.11, 40.15], [6.43, 2.12, 37.56], [2.96, 1.63, 35.48], [5.94, 0.64, 35.47], [3.46, 3.11, 33.39], [6.5, 2.07, 30.82], [5.0, 2.34, 28.72], [3.88, 9.38, 28.72], [3.51, 2.89, 26.67]], "largest_force_eV_per_A": 0.043}, "notes_on_the_results": {"warnings": ["Alone, the slab of SiO₂ has states deep in its gap, as a face that isn't fully reconstructed does. Its bare levels, the dipole and the work may therefore be far from a real surface's, and so may the line-up where the crystals hardly bond.", "The joined cell has rearranged, moving an atom of O in SiO₂ by 2.9 Å, and another search could end elsewhere.", "The crystals have begun to react or mix, and the values include that. These atoms have lost at least half of their shortest bonds to their own crystal, and are bonded to the other: 1 I of AuI (from Au to Si).", "Alone, the slab of SiO₂ has rearranged, moving an atom of O by 2.7 Å. Its bare levels are that slab's, and the work is measured against it.", "The two joined cells are within 0.1 J/m² of each other, so either may form. The standard errors allow half of the differences between their values.", "The comparison with measurements had each search's own bare slabs and joined cell, so it doesn't test a work that is found this way."]}, "run_times": ["structure search with the learned potential PET-MAD and D3 (192 atoms): 920 s on 16 vCPUs (AMD EPYC).", "r²SCAN+rVV10 potentials and edges of a bulk crystal in our DFT code, 2 runs (8 to 12 atoms): 4 to 5 s each on 16 vCPUs (AMD EPYC).", "HSE06 band edges of a bulk crystal in our DFT code, 2 runs (8 to 12 atoms): 8 to 18 s each on 16 vCPUs (AMD EPYC).", "r²SCAN+rVV10 relaxation of a slab in our DFT code, 5 runs (60 to 192 atoms): 150 to 921 s each on 16 vCPUs (AMD EPYC, Intel Xeon).", "r²SCAN+rVV10 single point of a slab in our DFT code, 5 runs (60 to 192 atoms): 46 to 271 s each on 16 vCPUs (Intel Xeon).", "r²SCAN+rVV10 single point of the table's slab in our DFT code (132 atoms): 48 s on 16 vCPUs (AMD EPYC).", "r²SCAN+rVV10 single point of a slab in our DFT code, 2 runs (192 atoms): 184 to 263 s each on 16 vCPUs (Intel Xeon).", "r²SCAN+rVV10 single point of a slab in our DFT code, 2 runs (60 to 132 atoms): 62 to 88 s each on 8 vCPUs (AMD EPYC, Intel Xeon).", "potentials and band edges of a bulk crystal in our DFT code, in r²SCAN+rVV10, 2 runs (8 to 12 atoms): 5 to 6 s each on 16 vCPUs (Intel Xeon).", "search of a film's placings with the learned potential PET-MAD and D3 (192 atoms): 147 s on 16 vCPUs (AMD EPYC).", "r²SCAN+rVV10 relaxation of a slab in our DFT code (192 atoms): 1,902 s on 16 vCPUs (Intel Xeon).", "HSE06 band edges of SiO₂, at listed points and over the zone, in our DFT code (12 atoms): 13 s on 16 vCPUs (AMD EPYC).", "HSE06 band edges of AuI, at listed points and over the zone, in our DFT code (8 atoms): 14 s on 16 vCPUs (AMD EPYC)."]}